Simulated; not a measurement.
{"formula": "Cs3Ag(PO4)2", "space_group": "C2/m", "property": "orbital make-up of the electronic states", "method": {"name": "r²SCAN, with Löwdin's projections of the states", "program": "our DFT code", "known_error": "In our tests on 61 crystals, our DFT code and VASP agreed within 0.05 eV on a centre and 1 point on a share nine times in ten, but another choice of orbitals often changes a share by 10 to 60% of itself, and typically moves a centre by 0.1 eV, or by 0.3 for an early metal's d and 0.7 for a metal's p."}, "notes": ["Our DFT code projects the states on free atoms' orbitals, made orthogonal by Löwdin's method, and our own script averages over energy, so counts and shares are approximate.", "A shell's centre is the mean energy of the middle 80% of its filled states, over all its element's atoms, and its marks are the means around their 10% and 90% points. Its count includes its share of the bonds, so a formally empty shell has one too.", "What a shell has below the lowest energy that is counted, as in the 2s bands of N, O and F, is left out, so its count can be short.", "Energies are from the valence-band top, and states are counted down to −12 eV, or −17 for Cs 5p. A shell may have gaps between its marks, so its centre is a mean and needn't be a level. Weight in a distant band can pull a mark far out, and the centre too.", "The shares of the highest filled and the lowest empty state are means over any states that are degenerate with them. Those within 0.3 eV can differ, since a flatter band nearby can outweigh that state.", "The rest of the states lies in shells that aren't named, such as most elements' outer s, or in no orbital, as between the atoms. Most metals' empty p shells aren't projected on, so their neighbours' counts and shares take in part of that weight.", "The empty d shell of Cs isn't projected on, so the other atoms' shares take in part of that weight.", "These states are calculated without spin–orbit coupling, which would split Cs 5p.", "The remaining notes are on the crystal's structure and ground state.", "In our tests on oxides and fluorides of Cu or Ag that is beyond divalent, the gap in r²SCAN was typically 45 to 65% narrower than HSE06's, which may itself be too wide."], "structure": {"cell": {"a": 12.771, "b": 5.206, "c": 8.399, "beta": 97.21}, "sites": [["Cs", "2a", 0, 0, 0], ["Cs", "4i", 0.2887, 0, 0.7382], ["Ag", "2c", 0, 0, 0.5], ["P", "4i", 0.4135, 0, 0.2907], ["O", "4i", 0.326, 0, 0.395], ["O", "4i", 0.3785, 0, 0.1107], ["O", "8j", 0.0113, 0.2583, 0.6783]], "relaxed_in": "r²SCAN", "starting_structure": "a guess, made by putting other elements into another crystal's structure, and relaxing or resizing it with learned potentials"}, "values": {"filled_shells": {"Cs 5p": {"electrons_per_atom": 6.0, "centre_eV": -6.34, "lower_mark_eV": -6.8, "upper_mark_eV": -5.3}, "Ag 4d": {"electrons_per_atom": 9.1, "centre_eV": -3.87, "lower_mark_eV": -6.4, "upper_mark_eV": -1.7}, "P 3p": {"electrons_per_atom": 1.1, "centre_eV": -4.43, "lower_mark_eV": -6.8, "upper_mark_eV": -2.1}, "O 2p": {"electrons_per_atom": 5.0, "centre_eV": -2.35, "lower_mark_eV": -6.1, "upper_mark_eV": -0.2}}, "shares_within_0.3_eV_of_the_valence_band_top_percent": {"O 2p": 95, "Ag 4d": 3, "the rest": 2}, "shares_within_0.3_eV_of_the_conduction_band_bottom_percent": {"O 2p": 61, "Ag 4d": 32, "P 3p": 1, "the rest": 6}, "shares_of_the_highest_filled_state_percent": {"O 2p": 95, "Ag 4d": 3, "the rest": 2}, "shares_of_the_lowest_empty_state_percent": {"O 2p": 62, "Ag 4d": 31, "P 3p": 1, "the rest": 6}}, "ground_state": {"method": "r²SCAN", "program": "our DFT code", "energy_above_hull_meV_per_atom": 0, "magnetic_order": "none"}, "notes_on_the_results": {"notes": ["The highest energy at which Cs 5p holds most of the states is −5.94 eV, with no empty range between that and the next filled states."]}, "run_times": {"this_property": ["Our DFT code, r²SCAN single point with density of states (14 atoms, 75 k-points, 1,008-point k-mesh for the density of states): 22 s on 16 vCPUs (AMD EPYC)."]}}